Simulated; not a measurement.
{"material": "F-43m GaAs(110) on P6₃/mmc Al₅C₃N(0001)", "family": "junctions of semiconductors and insulators", "design": {"substrate": "Al5C3N", "film": "GaAs", "fit": 1}, "method": "One abrupt interface between two stoichiometric slabs in vacuum, at 0 K, with the film strained to the substrate. Indices are on the axes of each space group's standard setting. Each crystal was relaxed beforehand in r²SCAN+rVV10 in VASP. The learned potential PET-MAD ranked its faces and endings, and with D3 chose the arrangement, and but for magnetic metals and some other magnets set the film's thinning and inner displacements and each slab's far face, which DFT holds as they are. r²SCAN+rVV10 in our DFT code (PAW, 480 eV, dipole correction) relaxed up to 6 Å on each side of the interface, and the same atoms of each slab alone, for up to three pairs of endings. The values are those of the pair with the highest work of separation less the cost of its two cuts, which is the potential's less what the bare slabs gain in DFT. Band edges are those of the unstrained bulk crystals in HSE06, plus any spin–orbit shift from r²SCAN in VASP, lined up by the atoms' potentials in each slab's middle, and followed to the interface along any field there.", "check_against_measurements": {"summary": "The valence offsets were compared with published measurements on 103 pairs, whatever face was measured, and the conduction offsets on 40, many of them derived from measured gaps. They were 0.91 and 0.93 eV off (root mean square). Half of the valence offsets were within 0.38 eV, but 19 missed by over 1 eV, and the worst by 3.9 eV. Sorted afterwards, those with a face that is said to be made neutral by a partly filled plane, or with a warning of a field, did no better than predicting no change, and those with a gap of over 6 eV were about 1.2 eV off. The work and the dipole are unchecked. About a fifth of the library was added after this comparison: most of its magnets, ordered alloys and semimetals, every crystal of over 24 atoms, and those with Pr, Nd or a noble gas.", "properties": {"valence offset": {"bar": "missed, with a mean error in a change of 0.92 eV, against a bar of 0.35 and 1.76 for predicting no change", "least_change_taken_as_resolved": "0.95 eV"}, "conduction offset": {"bar": "missed, with a mean error in a change of 0.70 eV, against a bar of 0.35 and 1.42 for predicting no change", "least_change_taken_as_resolved": "0.95 eV"}}}, "known_limit": "Our DFT code often warns that a k-mesh, which is shifted off Γ, lacks the crystal's symmetry. For 107 bulk crystals with that warning, the HSE06 gaps were within 0.1 eV of VASP's. Its effect on the slabs is untested.", "warnings": ["Nothing tests how far the two crystals would react in time, or whether this interface could be grown. Other faces, endings or oxygen contents can give very different values."], "substrate": {"formula": "Al5C3N", "space_group": "P6_3/mmc", "lattice_lengths_A": [3.322, 3.322, 20.757], "face": "(0001)", "cells_in_the_ending": 1, "outer_planes_before_relaxing": "AlC, Al at 2.2 Å", "on_the_relaxed_bare_face": "each element's outermost atom lies at a depth of 0.0 Å for Al, 0.2 Å for C and 8.4 Å for N", "hse06_gap_eV": 2.3, "r2scan_rvv10_gap_without_spin_orbit_coupling_eV": 1.8, "spin_orbit_coupling_included": false, "bare_ionisation_energy_eV": 4.83, "bare_electron_affinity_eV": 2.53}, "film": {"formula": "GaAs", "space_group": "F-43m", "lattice_lengths_A": [5.65, 5.65, 5.65], "face": "(110)", "cells_in_the_ending": 1, "outer_planes_before_relaxing": "GaAs, GaAs at 2.0 Å", "on_the_relaxed_bare_face": "each element's outermost atom lies at a depth of 0.0 Å for As and 0.7 Å for Ga", "note": "The lattice lengths are the unstrained crystal's, and the bare levels the strained film's.", "hse06_gap_eV": 1.31, "r2scan_rvv10_gap_without_spin_orbit_coupling_eV": 1.02, "spin_orbit_coupling_included": true, "bare_ionisation_energy_eV": 5.24, "bare_electron_affinity_eV": 3.93}, "fit": "4 cells of GaAs(110) on 10 of Al₅C₃N(0001), with [001] along [1-100], in 95.6 Å² and 276 atoms; the film is strained by +4.0% and +1.8% in the plane and −1.1% along its normal", "values": {"valence_offset_eV": 0.19, "conduction_offset_eV": -0.8, "work_of_separation_J_per_m2": 0.42, "shortest_distance_across_A": 2.21, "interface_dipole_eV": 0.6, "alignment": "straddling (type I), with the lower conduction edge in GaAs and the higher valence edge in GaAs"}, "standard_errors": {}, "definitions": {"valence_offset_eV": "The film's valence edge less the substrate's.", "conduction_offset_eV": "The film's conduction edge less the substrate's.", "work_of_separation_J_per_m2": "The energy to part the interface into two relaxed slabs, with the film still strained.", "shortest_distance_across_A": "The shortest distance between an atom of the substrate and one of the film.", "interface_dipole_eV": "How far joining raises the film's levels against the substrate's, from where a common vacuum level puts them."}, "search": ["the learned potential PET-MAD, with D3's dispersion, relaxed 32 placings of 2 pairs of endings, and has a work of separation of 0.40 J/m² for this one", "Al₅C₃N ends, before relaxing and in one cell of its face, in AlC, Al at 2.2 Å", "GaAs ends, before relaxing and in one cell of its face, in GaAs, GaAs at 2.0 Å"], "other_endings": ["in the same DFT with Al₅C₃N ending in AlN, AlC at 2.1 Å, which ranks 0.11 J/m² behind: valence offset +0.03 eV, conduction offset −0.97 eV, dipole −0.01 eV and work of separation 0.30 J/m², with a bare ionisation energy of 5.27 eV for Al₅C₃N and As–Al nearest across (its joined cell's furthest atom, of Ga, moved 0.58 Å)"], "bonding": "shortest distance across 2.21 Å (Ga–C, the film's atom first); contacts within 1.17 times their covalent radii and 0.7 Å of both atoms' shortest: Ga–C 1.0 per nm² at 2.21 Å, As–Al 4.2 per nm² at 2.64–2.72 Å", "structure": {"cell_A": [[0.0, 5.754, 0.0], [-16.611, 0.0, 0.0], [0.0, 0.0, 57.6]], "symbols": "Al N Al C Al C Al C Al Al N Al C Al C Al C Al Al N Al C Al C Al C Al Al N Al C Al C Al C Al Al N Al C Al C Al C Al Al N Al C Al C Al C Al Al N Al C Al C Al C Al Al N Al C Al C Al C Al Al N Al C Al C Al C Al Al N Al C Al C Al C Al Al N Al C Al C Al C Al Al N Al C Al C Al C Al Al N Al C Al C Al C Al Al N Al C Al C Al C Al Al N Al C Al C Al C Al Al N Al C Al C Al C Al Al N Al C Al C Al C Al Al N Al C Al C Al C Al Al N Al C Al C Al C Al Al N Al C Al C Al C Al Ga As Ga As Ga As Ga As Ga As Ga As Ga As Ga As Ga As Ga As Ga As Ga As Ga As Ga As Ga As Ga As Ga As Ga As Ga As Ga As Ga As Ga As Ga As Ga As Ga As Ga As Ga As Ga As Ga As Ga As Ga As Ga As Ga As Ga As Ga As Ga As Ga As Ga As Ga As Ga As Ga As Ga As Ga As Ga As Ga As Ga As Ga As Ga As", "substrate_atoms": 180, "positions_from_the_learned_potential_A": [[-11.63, 0.96, 7.23], [-13.29, 5.75, 7.09], [-13.29, 5.75, 9.12], [-11.63, 0.96, 9.44], [-11.63, 0.96, 11.35], [-13.29, -0.0, 12.34], [-13.29, 1.92, 13.33], [-13.29, 1.92, 15.25], [-13.29, -0.0, 15.54], [-13.29, 1.92, 17.53], [-13.29, -0.0, 17.53], [-13.29, -0.0, 19.52], [-13.29, 1.92, 19.81], [-13.29, 1.9, 21.72], [-13.31, 0.02, 22.74], [-11.6, 0.99, 23.71], [-11.61, 0.98, 25.65], [-13.23, 5.73, 25.87], [-13.29, 3.83, 7.23], [-14.95, 2.87, 7.09], [-14.95, 2.87, 9.12], [-13.29, 3.83, 9.44], [-13.29, 3.84, 11.35], [-14.95, 2.88, 12.34], [-14.95, 4.8, 13.33], [-14.95, 4.8, 15.25], [-14.95, 2.88, 15.54], [-14.95, 4.8, 17.53], [-14.95, 2.88, 17.53], [-14.95, 2.88, 19.52], [-14.95, 4.8, 19.81], [-14.95, 4.82, 21.73], [-14.95, 2.85, 22.74], [-13.25, 3.84, 23.66], [-13.3, 3.86, 25.56], [-14.95, 2.98, 25.83], [-8.3, 0.96, 7.23], [-9.96, 5.75, 7.09], [-9.97, 5.75, 9.12], [-8.3, 0.96, 9.44], [-8.31, 0.96, 11.35], [-9.97, -0.0, 12.34], [-9.97, 1.92, 13.33], [-9.97, 1.92, 15.25], [-9.97, -0.0, 15.54], [-9.97, 1.92, 17.53], [-9.97, -0.0, 17.53], [-9.97, -0.0, 19.52], [-9.97, 1.92, 19.81], [-9.96, 1.92, 21.72], [-9.97, 0.0, 22.7], [-8.3, 0.98, 23.7], [-8.3, 0.95, 25.62], [-9.95, 5.73, 25.85], [-9.97, 3.83, 7.23], [-11.63, 2.87, 7.09], [-11.63, 2.87, 9.12], [-9.96, 3.83, 9.44], [-9.97, 3.84, 11.35], [-11.63, 2.88, 12.34], [-11.63, 4.8, 13.33], [-11.63, 4.8, 15.25], [-11.63, 2.88, 15.54], [-11.63, 4.8, 17.53], [-11.63, 2.88, 17.53], [-11.63, 2.88, 19.52], [-11.63, 4.8, 19.81], [-11.59, 4.8, 21.72], [-11.62, 2.88, 22.68], [-9.96, 3.81, 23.74], [-10.0, 3.82, 25.66], [-11.68, 2.9, 26.05], [-4.98, 0.96, 7.23], [-6.64, 5.75, 7.09], [-6.64, 5.75, 9.12], [-4.98, 0.96, 9.44], [-4.98, 0.96, 11.35], [-6.64, -0.0, 12.34], [-6.64, 1.92, 13.33], [-6.64, 1.92, 15.25], [-6.64, -0.0, 15.54], [-6.64, 1.92, 17.53], [-6.64, -0.0, 17.53], [-6.64, -0.0, 19.52], [-6.64, 1.92, 19.81], [-6.64, 1.92, 21.72], [-6.64, 5.75, 22.7], [-4.99, 0.98, 23.7], [-4.99, 0.95, 25.63], [-6.65, 5.72, 25.84], [-6.64, 3.83, 7.23], [-8.3, 2.87, 7.09], [-8.3, 2.87, 9.12], [-6.64, 3.83, 9.44], [-6.64, 3.84, 11.35], [-8.31, 2.88, 12.34], [-8.31, 4.8, 13.33], [-8.31, 4.8, 15.25], [-8.31, 2.88, 15.54], [-8.31, 4.8, 17.53], [-8.31, 2.88, 17.53], [-8.31, 2.88, 19.52], [-8.31, 4.8, 19.81], [-8.3, 4.79, 21.73], [-8.31, 2.88, 22.7], [-6.65, 3.8, 23.74], [-6.65, 3.8, 25.67], [-8.33, 2.88, 26.05], [-1.66, 0.96, 7.23], [-3.32, 5.75, 7.09], [-3.32, 5.75, 9.12], [-1.66, 0.96, 9.44], [-1.66, 0.96, 11.35], [-3.32, -0.0, 12.34], [-3.32, 1.92, 13.33], [-3.32, 1.92, 15.25], [-3.32, -0.0, 15.54], [-3.32, 1.92, 17.53], [-3.32, -0.0, 17.53], [-3.32, -0.0, 19.52], [-3.32, 1.92, 19.81], [-3.33, 1.92, 21.72], [-3.32, 0.0, 22.7], [-1.69, 0.99, 23.71], [-1.68, 0.98, 25.65], [-3.34, 5.73, 25.85], [-3.32, 3.83, 7.23], [-4.98, 2.87, 7.09], [-4.98, 2.87, 9.12], [-3.32, 3.83, 9.44], [-3.32, 3.84, 11.35], [-4.98, 2.88, 12.34], [-4.98, 4.8, 13.33], [-4.98, 4.8, 15.25], [-4.98, 2.88, 15.54], [-4.98, 4.8, 17.53], [-4.98, 2.88, 17.53], [-4.98, 2.88, 19.52], [-4.98, 4.8, 19.81], [-4.99, 4.79, 21.73], [-4.98, 2.88, 22.7], [-3.32, 3.81, 23.74], [-3.29, 3.82, 25.66], [-4.96, 2.88, 26.05], [-14.95, 0.96, 7.23], [-16.61, 5.75, 7.09], [-16.61, 5.75, 9.12], [-14.95, 0.96, 9.44], [-14.95, 0.96, 11.35], [0.0, 0.0, 12.34], [-0.0, 1.92, 13.33], [-0.0, 1.92, 15.25], [0.0, 0.0, 15.54], [-0.0, 1.92, 17.53], [0.0, 0.0, 17.53], [0.0, 0.0, 19.52], [-0.0, 1.92, 19.81], [-16.6, 1.9, 21.72], [-16.59, 0.02, 22.74], [-14.95, 0.96, 23.76], [-14.95, 0.98, 25.92], [-0.06, 5.73, 25.88], [-16.61, 3.83, 7.23], [-1.66, 2.87, 7.09], [-1.66, 2.87, 9.12], [-16.61, 3.83, 9.44], [-16.61, 3.84, 11.35], [-1.66, 2.88, 12.34], [-1.66, 4.8, 13.33], [-1.66, 4.8, 15.25], [-1.66, 2.88, 15.54], [-1.66, 4.8, 17.53], [-1.66, 2.88, 17.53], [-1.66, 2.88, 19.52], [-1.66, 4.8, 19.81], [-1.7, 4.8, 21.72], [-1.67, 2.88, 22.68], [-0.04, 3.84, 23.66], [-16.61, 3.86, 25.56], [-1.62, 2.9, 26.05], [-8.72, 4.24, 49.87], [-6.65, 5.41, 50.51], [-6.64, 0.95, 48.41], [-8.72, 2.36, 48.33], [-8.71, 3.85, 46.35], [-6.64, 5.28, 46.37], [-6.64, 0.97, 44.39], [-8.72, 2.37, 44.39], [-8.72, 3.84, 42.41], [-6.64, 5.25, 42.41], [-6.64, 0.97, 40.44], [-8.72, 2.37, 40.43], [-8.72, 3.84, 38.46], [-6.64, 5.25, 38.46], [-6.64, 0.97, 36.48], [-8.72, 2.37, 36.48], [-8.72, 3.84, 34.51], [-6.64, 5.25, 34.51], [-6.64, 0.98, 32.59], [-8.72, 2.36, 32.57], [-8.72, 3.82, 30.61], [-6.64, 5.17, 30.68], [-6.64, 1.23, 29.15], [-8.65, 2.42, 28.6], [-12.88, 4.24, 49.87], [-10.8, 5.41, 50.51], [-10.79, 0.95, 48.41], [-12.87, 2.36, 48.33], [-12.87, 3.85, 46.35], [-10.79, 5.28, 46.37], [-10.79, 0.97, 44.39], [-12.87, 2.37, 44.39], [-12.87, 3.84, 42.41], [-10.79, 5.25, 42.41], [-10.79, 0.97, 40.44], [-12.87, 2.37, 40.43], [-12.87, 3.84, 38.46], [-10.79, 5.25, 38.46], [-10.79, 0.97, 36.48], [-12.87, 2.37, 36.48], [-12.87, 3.84, 34.51], [-10.79, 5.25, 34.51], [-10.82, 0.98, 32.56], [-12.9, 2.4, 32.5], [-12.93, 3.85, 30.48], [-10.8, 5.17, 30.63], [-10.74, 1.23, 29.08], [-12.7, 2.46, 28.49], [-0.42, 4.24, 49.87], [-14.95, 5.41, 50.51], [-14.94, 0.95, 48.41], [-0.41, 2.36, 48.33], [-0.41, 3.85, 46.35], [-14.94, 5.28, 46.37], [-14.94, 0.97, 44.39], [-0.41, 2.37, 44.39], [-0.41, 3.84, 42.41], [-14.94, 5.25, 42.41], [-14.94, 0.97, 40.44], [-0.41, 2.37, 40.43], [-0.41, 3.84, 38.46], [-14.94, 5.25, 38.46], [-14.94, 0.97, 36.48], [-0.41, 2.37, 36.48], [-0.41, 3.84, 34.51], [-14.94, 5.25, 34.51], [-14.94, 0.93, 32.44], [-0.38, 2.4, 32.5], [-0.34, 3.85, 30.48], [-14.94, 5.33, 30.28], [-14.95, 1.19, 28.18], [-0.58, 2.46, 28.49], [-4.57, 4.24, 49.87], [-2.49, 5.41, 50.51], [-2.49, 0.95, 48.41], [-4.56, 2.36, 48.33], [-4.56, 3.85, 46.35], [-2.49, 5.28, 46.37], [-2.49, 0.97, 44.39], [-4.56, 2.37, 44.39], [-4.56, 3.84, 42.41], [-2.49, 5.25, 42.41], [-2.49, 0.97, 40.44], [-4.56, 2.37, 40.43], [-4.56, 3.84, 38.46], [-2.49, 5.25, 38.46], [-2.49, 0.97, 36.48], [-4.56, 2.37, 36.48], [-4.56, 3.84, 34.51], [-2.49, 5.25, 34.51], [-2.45, 0.98, 32.56], [-4.55, 2.36, 32.57], [-4.55, 3.82, 30.61], [-2.48, 5.17, 30.63], [-2.55, 1.23, 29.07], [-4.62, 2.42, 28.6]], "relaxed_positions_A": [[-11.63, 0.96, 7.23], [-13.29, 5.75, 7.09], [-13.29, 5.75, 9.12], [-11.63, 0.96, 9.44], [-11.63, 0.96, 11.35], [-13.29, 0.0, 12.34], [-13.29, 1.92, 13.33], [-13.29, 1.92, 15.25], [-13.29, 0.0, 15.54], [-13.29, 1.92, 17.53], [-13.29, 0.0, 17.53], [-13.29, 0.0, 19.52], [-13.29, 1.92, 19.81], [-13.29, 1.9, 21.73], [-13.31, 0.03, 22.75], [-11.59, 0.99, 23.73], [-11.61, 0.98, 25.67], [-13.21, 5.73, 25.89], [-13.29, 3.83, 7.23], [-14.95, 2.87, 7.09], [-14.95, 2.87, 9.12], [-13.29, 3.83, 9.44], [-13.29, 3.84, 11.35], [-14.95, 2.88, 12.34], [-14.95, 4.8, 13.33], [-14.95, 4.8, 15.25], [-14.95, 2.88, 15.54], [-14.95, 4.8, 17.53], [-14.95, 2.88, 17.53], [-14.95, 2.88, 19.52], [-14.95, 4.8, 19.81], [-14.95, 4.83, 21.73], [-14.95, 2.84, 22.75], [-13.26, 3.84, 23.66], [-13.29, 3.86, 25.56], [-14.95, 2.99, 25.84], [-8.3, 0.96, 7.23], [-9.96, 5.75, 7.09], [-9.97, 5.75, 9.12], [-8.3, 0.96, 9.44], [-8.31, 0.96, 11.35], [-9.97, 0.0, 12.34], [-9.97, 1.92, 13.33], [-9.97, 1.92, 15.25], [-9.97, 0.0, 15.54], [-9.97, 1.92, 17.53], [-9.97, 0.0, 17.53], [-9.97, 0.0, 19.52], [-9.97, 1.92, 19.81], [-9.96, 1.92, 21.72], [-9.97, 0.01, 22.71], [-8.29, 0.97, 23.71], [-8.3, 0.95, 25.63], [-9.94, 5.74, 25.86], [-9.97, 3.83, 7.23], [-11.63, 2.87, 7.09], [-11.63, 2.87, 9.12], [-9.96, 3.83, 9.44], [-9.97, 3.84, 11.35], [-11.63, 2.88, 12.34], [-11.63, 4.8, 13.33], [-11.63, 4.8, 15.25], [-11.63, 2.88, 15.54], [-11.63, 4.8, 17.53], [-11.63, 2.88, 17.53], [-11.63, 2.88, 19.52], [-11.63, 4.8, 19.81], [-11.58, 4.8, 21.73], [-11.63, 2.88, 22.7], [-9.96, 3.81, 23.74], [-9.99, 3.83, 25.66], [-11.66, 2.91, 26.04], [-4.98, 0.96, 7.23], [-6.64, 5.75, 7.09], [-6.64, 5.75, 9.12], [-4.98, 0.96, 9.44], [-4.98, 0.96, 11.35], [-6.64, 0.0, 12.34], [-6.64, 1.92, 13.33], [-6.64, 1.92, 15.25], [-6.64, 0.0, 15.54], [-6.64, 1.92, 17.53], [-6.64, 0.0, 17.53], [-6.64, 0.0, 19.52], [-6.64, 1.92, 19.81], [-6.64, 1.92, 21.72], [-6.64, 5.75, 22.71], [-5.0, 0.97, 23.71], [-4.99, 0.95, 25.63], [-6.64, 5.73, 25.84], [-6.64, 3.83, 7.23], [-8.3, 2.87, 7.09], [-8.3, 2.87, 9.12], [-6.64, 3.83, 9.44], [-6.64, 3.84, 11.35], [-8.31, 2.88, 12.34], [-8.31, 4.8, 13.33], [-8.31, 4.8, 15.25], [-8.31, 2.88, 15.54], [-8.31, 4.8, 17.53], [-8.31, 2.88, 17.53], [-8.31, 2.88, 19.52], [-8.31, 4.8, 19.81], [-8.29, 4.79, 21.73], [-8.31, 2.88, 22.71], [-6.64, 3.8, 23.75], [-6.64, 3.82, 25.67], [-8.32, 2.88, 26.03], [-1.66, 0.96, 7.23], [-3.32, 5.75, 7.09], [-3.32, 5.75, 9.12], [-1.66, 0.96, 9.44], [-1.66, 0.96, 11.35], [-3.32, 0.0, 12.34], [-3.32, 1.92, 13.33], [-3.32, 1.92, 15.25], [-3.32, 0.0, 15.54], [-3.32, 1.92, 17.53], [-3.32, 0.0, 17.53], [-3.32, 0.0, 19.52], [-3.32, 1.92, 19.81], [-3.33, 1.92, 21.72], [-3.32, 0.01, 22.71], [-1.7, 0.99, 23.73], [-1.68, 0.98, 25.67], [-3.35, 5.74, 25.86], [-3.32, 3.83, 7.23], [-4.98, 2.87, 7.09], [-4.98, 2.87, 9.12], [-3.32, 3.83, 9.44], [-3.32, 3.84, 11.35], [-4.98, 2.88, 12.34], [-4.98, 4.8, 13.33], [-4.98, 4.8, 15.25], [-4.98, 2.88, 15.54], [-4.98, 4.8, 17.53], [-4.98, 2.88, 17.53], [-4.98, 2.88, 19.52], [-4.98, 4.8, 19.81], [-4.99, 4.79, 21.73], [-4.98, 2.88, 22.71], [-3.33, 3.81, 23.74], [-3.29, 3.83, 25.66], [-4.97, 2.88, 26.03], [-14.95, 0.96, 7.23], [-16.61, 5.75, 7.09], [-16.61, 5.75, 9.12], [-14.95, 0.96, 9.44], [-14.95, 0.96, 11.35], [0.0, 0.0, 12.34], [0.0, 1.92, 13.33], [0.0, 1.92, 15.25], [0.0, 0.0, 15.54], [0.0, 1.92, 17.53], [0.0, 0.0, 17.53], [0.0, 0.0, 19.52], [0.0, 1.92, 19.81], [-16.61, 1.9, 21.73], [-16.59, 0.03, 22.75], [-14.95, 0.96, 23.77], [-14.95, 0.97, 25.94], [-0.07, 5.73, 25.89], [-16.61, 3.83, 7.23], [-1.66, 2.87, 7.09], [-1.66, 2.87, 9.12], [-16.61, 3.83, 9.44], [-16.61, 3.84, 11.35], [-1.66, 2.88, 12.34], [-1.66, 4.8, 13.33], [-1.66, 4.8, 15.25], [-1.66, 2.88, 15.54], [-1.66, 4.8, 17.53], [-1.66, 2.88, 17.53], [-1.66, 2.88, 19.52], [-1.66, 4.8, 19.81], [-1.71, 4.8, 21.73], [-1.66, 2.88, 22.7], [-0.03, 3.84, 23.66], [-16.61, 3.86, 25.56], [-1.63, 2.91, 26.04], [-8.72, 4.22, 49.87], [-6.65, 5.39, 50.51], [-6.64, 0.93, 48.41], [-8.72, 2.34, 48.33], [-8.71, 3.83, 46.35], [-6.64, 5.25, 46.37], [-6.64, 0.94, 44.38], [-8.71, 2.35, 44.38], [-8.71, 3.82, 42.41], [-6.64, 5.23, 42.41], [-6.64, 0.94, 40.43], [-8.71, 2.35, 40.43], [-8.71, 3.82, 38.46], [-6.64, 5.23, 38.46], [-6.64, 0.94, 36.48], [-8.71, 2.35, 36.48], [-8.71, 3.82, 34.51], [-6.64, 5.23, 34.51], [-6.64, 0.96, 32.58], [-8.73, 2.33, 32.57], [-8.73, 3.8, 30.61], [-6.64, 5.14, 30.66], [-6.64, 1.22, 29.15], [-8.67, 2.42, 28.6], [-12.87, 4.22, 49.87], [-10.8, 5.39, 50.51], [-10.79, 0.93, 48.41], [-12.87, 2.34, 48.33], [-12.87, 3.83, 46.35], [-10.79, 5.25, 46.37], [-10.79, 0.94, 44.38], [-12.87, 2.35, 44.38], [-12.87, 3.82, 42.41], [-10.79, 5.23, 42.41], [-10.79, 0.94, 40.43], [-12.87, 2.35, 40.43], [-12.87, 3.82, 38.46], [-10.79, 5.23, 38.46], [-10.79, 0.94, 36.48], [-12.87, 2.35, 36.48], [-12.87, 3.82, 34.51], [-10.79, 5.23, 34.51], [-10.83, 0.97, 32.55], [-12.9, 2.38, 32.51], [-12.95, 3.84, 30.5], [-10.81, 5.15, 30.62], [-10.77, 1.22, 29.06], [-12.73, 2.49, 28.49], [-0.42, 4.22, 49.87], [-14.95, 5.39, 50.51], [-14.94, 0.93, 48.41], [-0.41, 2.34, 48.33], [-0.41, 3.83, 46.35], [-14.94, 5.25, 46.37], [-14.94, 0.94, 44.38], [-0.41, 2.35, 44.38], [-0.41, 3.82, 42.41], [-14.94, 5.23, 42.41], [-14.94, 0.94, 40.43], [-0.41, 2.35, 40.43], [-0.41, 3.82, 38.46], [-14.94, 5.23, 38.46], [-14.94, 0.94, 36.48], [-0.41, 2.35, 36.48], [-0.41, 3.82, 34.51], [-14.94, 5.23, 34.51], [-14.94, 0.92, 32.44], [-0.38, 2.38, 32.51], [-0.33, 3.84, 30.5], [-14.95, 5.34, 30.29], [-14.95, 1.21, 28.14], [-0.55, 2.49, 28.49], [-4.57, 4.22, 49.87], [-2.49, 5.39, 50.51], [-2.49, 0.93, 48.41], [-4.56, 2.34, 48.33], [-4.56, 3.83, 46.35], [-2.49, 5.25, 46.37], [-2.49, 0.94, 44.38], [-4.56, 2.35, 44.38], [-4.56, 3.82, 42.41], [-2.49, 5.23, 42.41], [-2.49, 0.94, 40.43], [-4.56, 2.35, 40.43], [-4.56, 3.82, 38.46], [-2.49, 5.23, 38.46], [-2.49, 0.94, 36.48], [-4.56, 2.35, 36.48], [-4.56, 3.82, 34.51], [-2.49, 5.23, 34.51], [-2.45, 0.97, 32.55], [-4.55, 2.33, 32.57], [-4.54, 3.8, 30.61], [-2.47, 5.16, 30.62], [-2.51, 1.22, 29.06], [-4.61, 2.42, 28.6]], "largest_force_eV_per_A": 0.05}, "run_times": ["structure search with the learned potential PET-MAD and D3 (276 atoms): 569 s on 16 vCPUs (AMD EPYC).", "r²SCAN+rVV10 potentials and edges of a bulk crystal in our DFT code, 2 runs (2 to 18 atoms): 9 to 10 s each on 16 vCPUs (AMD EPYC, Intel Xeon).", "HSE06 band edges of a bulk crystal in our DFT code, 2 runs (2 to 18 atoms): 8 to 11 s each on 16 vCPUs (AMD EPYC, Intel Xeon).", "r²SCAN+rVV10 relaxation of a slab in our DFT code, 5 runs (96 to 276 atoms): 178 to 2,078 s each on 16 vCPUs (Intel Xeon).", "r²SCAN+rVV10 single point of a slab in our DFT code, 5 runs (96 to 276 atoms): 88 to 576 s each on 16 vCPUs (Intel Xeon)."]}